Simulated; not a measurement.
{"reaction": "Hf(N(CH3)2)3Cp + BH3 → HfH(N(CH3)2)2Cp + BH2N(CH3)2", "what": "Exchange of ligands in the gas: N(CH3)2 on Hf changes places with H on the B of BH3.", "abbreviations": {"Cp": "cyclopentadienyl, C5H5"}, "about": "One reaction of two uncharged molecules in the gas. The first is a precursor for atomic layer or chemical vapour deposition, a fragment of one or the product of its earlier exchanges, and the other a co-reactant, etchant, by-product or radical that it may meet. Such reactions run where doses overlap, and are only analogues of those on a surface. The reaction was listed by rule, so the same pair may react faster in another way, and its molecules may never have been made. Each is taken as a monomer, though some, such as BH3 and many of Al's, dimerise. Formulas show which atoms are joined, and no multiple bonds.", "method": {"program": "PySCF 2.15.1, in Gaussian basis sets with density fitting. Elements beyond Kr have scalar-relativistic core potentials, and lighter ones no relativity.", "search": "The learned potential OrbMol-v2 searched each molecule's shapes, conformers and spins. It sought the path from random guesses with the bonds half made, and by drawing the free molecules together, and followed each saddle down on both sides. Isomers of one complex are taken to interconvert freely.", "structures": "The lowest few forms of each molecule and the lowest path's saddles were relaxed in ωB97X-D3(BJ), in def2-TZVP with def2-SVP on C and H. So were that path's intermediates, and the reactants' complex and the deepest one where the potential binds them by over 34 kJ/mol, in one whole spin. That functional also gave the harmonic vibrations (by finite differences), the dipoles, the Mayer bond orders and the Hirshfeld charges, whose free atoms are spherical, spin-restricted Hartree–Fock ones.", "energies": "Single points on those structures in def2-TZVPD, with no counterpoise correction. ωB97M-V is the main method, and each molecule has the spin that is lowest in it. Open shells are unrestricted, and so is a singlet saddle, pair's complex or molecule with a partly filled d shell, where ωB97X-D3(BJ) finds that lower. Those states were tested for stability only in that functional, from which the others start. The d⁰ molecules of Cr, Ru and Os were tested too, unless a doubt says otherwise, but are taken as open shells only where all four functionals prefer that by 8 kJ/mol or more, since exact exchange favours it. Other singlet molecules are restricted and untested. r²SCAN has no exact exchange, and usually puts barriers too low. Spin–orbit coupling is left out, but for the levels of free O, OH and halogen atoms, which are from separate first-order PBE0 runs in our DFT code.", "thermal_terms": "Ideal gases at 1 bar, of rigid rotors with unscaled harmonic vibrations, each in one conformer. The entropy of modes under about 100 cm⁻¹ is damped by Grimme's formula. All the methods share these terms.", "rates": "Transition-state theory from the free reactants over each saddle, with Eckart's tunnelling. That is in series with their meeting, as hard spheres 5 Å across, and with the products' parting, by detailed balance with such a meeting (or for a single product, with its falling apart at kT/h). They're forward rates, in the limit of high pressure, with any complex in a steady state. An error of 10 kJ/mol changes one eightfold at 300 °C. The shared entropies' error can be tenfold too, and isn't in the spread."}, "known_errors": ["Against measurements on small molecules, ωB97M-V missed three of our five marks. Its reaction enthalpies are off by 7 kJ/mol on average (8%) in 27 cases with no transition metal, which passed, and by 20 (24%) in 14 with one, which missed. Its 16 rates of abstraction are off threefold on average, which passed. Its 12 other rates are off twentyfold, and their changes between like cases by 106%, which missed. The worst are its only two of transition metals: Ti(NMe2)4 with NH3 is ten million times too slow, for no known reason, and Fe(CO)4 with H2, which changes spin, 20,000 times too fast. Its 20 activation energies are off by 7 kJ/mol (42%), which missed. In that order CCSD(T), which lacks that Ti case, is off by 6%, 16%, elevenfold, eightfold and 21%. Four more cases have no calculated rate. Nearly all the rates are of silanes and germanes, and none is of Mo, W, Ru, Rh or Ir, nor of an exchange between centres, a silylation, an addition to an oxo or a transfer of O.", "In 47 random cases with a rate, most of them small, a separate search from other random starts gave one over ten times higher in 1 (2%), by 300,000 times, and over ten times lower in 2.", "DFT refines only the potential's lowest saddle for a stage, unless that fails. "], "molecules": {"Hf(N(CH3)2)3Cp": {"spin": "singlet", "reacting_bonds": ["Hf–N 2.05 Å, order 1.04"], "charges_e": ["Hf +0.63"], "dipole_D": 0.23, "symmetry_number": 1}, "BH3": {"spin": "singlet", "reacting_bonds": ["B–H 1.20 Å, order 0.98"], "charges_e": ["B +0.18"], "dipole_D": 0.0, "symmetry_number": 6}, "HfH(N(CH3)2)2Cp": {"spin": "singlet", "reacting_bonds": ["Hf–H 1.88 Å, order 0.98"], "charges_e": ["Hf +0.54"], "dipole_D": 1.88, "symmetry_number": 1}, "BH2N(CH3)2": {"spin": "singlet", "reacting_bonds": ["B–N 1.39 Å, order 1.45"], "charges_e": ["B +0.10"], "dipole_D": 2.03, "symmetry_number": 2}}, "reaction_enthalpy_at_298_K_kJ_mol": {"ωB97M-V": -82.8, "PW6B95-D3(BJ)": -85.1, "PBE0-D3(BJ)": -85.6, "r²SCAN-D4": -82.4, "range": "3.2 kJ/mol, 4% of their mean size", "signs": "agree"}, "of_which_zero_point_kJ_mol": 10.2, "reaction_entropy_at_298_K_J_mol_K": 11.7, "ωB97M-V_reaction_free_energy_at_1_bar_kJ_mol": {"100 °C": -87.8, "200 °C": -89.8, "300 °C": -91.8, "400 °C": -93.9}, "paths": [{"whole_spin": "singlet", "tries": 124, "path": "The lowest found. A lower one may exist.", "stages": [{"no_barrier": "On the potential the free reactants can fall together into an intermediate with both the old and the new bonds with no barrier. ωB97X-D3(BJ) single points at 19 places on that approach, from +7 to -209 kJ/mol over those molecules in their lowest spins, show none over 4 kJ/mol, though one between two of them wouldn't show, and that functional and basis tend to bind more than ωB97M-V does."}, {"saddle_between": "an intermediate with both the old and the new bonds and the products' complex, by descents on the potential, whose saddle is like this one", "imaginary_mode_cm-1": "45i", "enthalpy_over_the_free_reactants_at_298_K_kJ_mol": {"ωB97M-V": -121.8, "PW6B95-D3(BJ)": -130.1, "PBE0-D3(BJ)": -137.2, "r²SCAN-D4": -130.4, "range": "15.4 kJ/mol, 12% of their mean size", "signs": "agree"}, "of_which_zero_point_kJ_mol": 21.1, "entropy_at_298_K_J_mol_K": -185.7, "parting": ["Hf–N 3.37 Å, order 0.03", "B–H 1.27 Å, order 0.69"], "forming": ["Hf–H 2.10 Å, order 0.26", "B–N 1.51 Å, order 0.99"], "other_bonds_between_the_two": ["Hf–B 2.55 Å, order 0.31", "Hf–H 2.09 Å, order 0.27"], "charge_on_the_first_reactants_atoms_e": 0.23, "structure_Å": "Hf 0.00 0.00 0.00; C -1.02 -1.75 -1.85; H -0.90 -2.84 -1.79; H -0.02 -1.34 -2.11; H -1.68 -1.50 -2.70; N -1.51 -1.18 -0.60; C -2.80 -1.69 -0.22; H -3.56 -1.48 -0.99; H -2.78 -2.79 -0.07; H -3.13 -1.23 0.72; C 4.28 -0.16 0.44; H 3.96 0.75 -0.09; H 4.89 0.16 1.32; H 4.96 -0.72 -0.24; N 3.13 -0.92 0.86; C 3.52 -2.09 1.63; H 2.63 -2.63 1.98; H 4.11 -1.79 2.52; H 4.14 -2.80 1.05; C 0.96 2.48 -1.44; H 0.55 3.47 -1.19; H 1.75 2.25 -0.70; H 1.46 2.56 -2.43; N -0.06 1.45 -1.45; C -1.12 1.73 -2.40; H -1.89 0.95 -2.35; H -1.61 2.70 -2.19; H -0.73 1.77 -3.44; C -0.43 1.80 1.64; H -0.52 2.82 1.25; C 0.77 1.17 2.05; H 1.77 1.58 2.02; C 0.44 -0.15 2.48; H 1.16 -0.89 2.82; C -0.95 -0.33 2.33; H -1.51 -1.24 2.55; C -1.49 0.88 1.79; H -2.54 1.06 1.54; B 2.19 -1.26 -0.27; H 1.89 -0.20 -0.87; H 1.12 -1.76 0.20; H 2.56 -2.04 -1.13"}], "lowest_complexes_found": [{"what": "an intermediate with both the old and the new bonds", "enthalpy_over_the_free_reactants_at_298_K_kJ_mol": {"ωB97M-V": -193.3, "PW6B95-D3(BJ)": -201.2, "PBE0-D3(BJ)": -200.8, "r²SCAN-D4": -194.3, "range": "7.9 kJ/mol, 4% of their mean size", "signs": "agree"}, "entropy_at_298_K_J_mol_K": -190.7, "parting": ["Hf–N 2.32 Å, order 0.46", "B–H 1.25 Å, order 0.75"], "forming": ["Hf–H 2.22 Å, order 0.20", "B–N 1.55 Å, order 0.83"], "other_bonds_between_the_two": ["Hf–B 2.43 Å, order 0.32", "Hf–H 2.25 Å, order 0.16"], "charge_on_the_first_reactants_atoms_e": 0.21}]}], "rates": {"°C": [100, 200, 300, 400], "log10_rate_constant_cm3_per_molecule_and_s": {"ωB97M-V": [-9.2, -9.2, -9.1, -9.1], "PW6B95-D3(BJ)": [-9.2, -9.2, -9.1, -9.1], "PBE0-D3(BJ)": [-9.2, -9.2, -9.1, -9.1], "r²SCAN-D4": [-9.2, -9.2, -9.1, -9.1], "range": [0.0, 0.0, 0.0, 0.0]}, "ωB97M-V_log10_chance_per_collision": [0.0, 0.0, 0.0, 0.0], "ωB97M-V_limited_at_300_°C_by": "the reactants' meeting, so this is only a ceiling, and the need to line up can make the real rate far lower", "ωB97M-V_tunnelling_factor_at_the_highest_saddle": [1.0, 1.0, 1.0, 1.0]}, "doubts": ["Some of these results are doubtful; see the notes after them."], "notes_on_the_results": {"doubts": ["Its highest saddle lies below the free reactants in electronic energy, where transition-state theory overstates the rate."]}, "run_times": ["search over shapes, conformers and spins, with the learned potential OrbMol-v2, 2 runs (30 to 38 atoms): 144 to 230 s each on 16 vCPUs (AMD EPYC).", "ωB97X-D3(BJ) relaxations and vibrations, and single points in four functionals, in PySCF, 2 runs (30 to 38 atoms): 2,460 to 7,710 s each on 16 vCPUs (AMD EPYC).", "search over shapes, conformers and spins, with the learned potential OrbMol-v2, 2 runs (4 to 12 atoms): 12 to 28 s each on 4 vCPUs (AMD EPYC).", "ωB97X-D3(BJ) relaxations and vibrations, and single points in four functionals, in PySCF, 2 runs (4 to 12 atoms): 14 to 255 s each on 4 vCPUs (AMD EPYC).", "search for a reaction's path, with the learned potential OrbMol-v2 (42 atoms): 3,432 s on 16 vCPUs (AMD EPYC).", "ωB97X-D3(BJ) single points along a path, in PySCF (42 atoms): 1,382 s on 32 vCPUs (Intel Xeon).", "ωB97X-D3(BJ) saddle search and vibrations, and single points in four functionals, in PySCF (42 atoms): 5,331 s on 32 vCPUs (AMD EPYC).", "ωB97X-D3(BJ) relaxation of a complex, its vibrations, and single points in four functionals, in PySCF (42 atoms): 8,303 s on 32 vCPUs (AMD EPYC)."]}